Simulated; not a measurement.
{"material": "I-42m Cu₂ZnSiTe₄(001) on I-42d AgAlS₂(101)", "family": "junctions of semiconductors and insulators", "design": {"substrate": "AgAlS2", "film": "Cu2ZnSiTe4", "fit": 1}, "method": "One abrupt interface between two stoichiometric slabs in vacuum, at 0 K, with the film strained to the substrate. Indices are on the axes of each space group's standard setting. Each crystal was relaxed beforehand in r²SCAN+rVV10 in VASP. The learned potential PET-MAD ranked its faces and endings, and with D3 chose the arrangement, and but for magnetic metals and some other magnets set the film's thinning and inner displacements and each slab's far face, which DFT holds as they are. r²SCAN+rVV10 in our DFT code (PAW, 480 eV, dipole correction) relaxed up to 6 Å on each side of the interface, and the same atoms of each slab alone, for up to three pairs of endings. The values are those of the pair with the highest work of separation less the cost of its two cuts, which is the potential's less what the bare slabs gain in DFT. Band edges are those of the unstrained bulk crystals in HSE06, plus any spin–orbit shift from r²SCAN in VASP, lined up by the atoms' potentials in each slab's middle, and followed to the interface along any field there.", "check_against_measurements": {"summary": "The valence offsets were compared with published measurements on 103 pairs, whatever face was measured, and the conduction offsets on 40, many of them derived from measured gaps. They were 0.91 and 0.93 eV off (root mean square). Half of the valence offsets were within 0.38 eV, but 19 missed by over 1 eV, and the worst by 3.9 eV. Sorted afterwards, those with a face that is said to be made neutral by a partly filled plane, or with a warning of a field, did no better than predicting no change, and those with a gap of over 6 eV were about 1.2 eV off. The work and the dipole are unchecked. About a fifth of the library was added after this comparison: most of its magnets, ordered alloys and semimetals, every crystal of over 24 atoms, and those with Pr, Nd or a noble gas.", "properties": {"valence offset": {"bar": "missed, with a mean error in a change of 0.92 eV, against a bar of 0.35 and 1.76 for predicting no change", "least_change_taken_as_resolved": "0.95 eV"}, "conduction offset": {"bar": "missed, with a mean error in a change of 0.70 eV, against a bar of 0.35 and 1.42 for predicting no change", "least_change_taken_as_resolved": "0.95 eV"}}}, "warnings": ["Nothing tests how far the two crystals would react in time, or whether this interface could be grown. Other faces, endings or oxygen contents can give very different values."], "caution": "Some of these results are doubtful; see the notes after them.", "substrate": {"formula": "AgAlS2", "space_group": "I-42d", "lattice_lengths_A": [5.707, 5.707, 10.278], "face": "(101)", "cells_in_the_ending": 1, "outer_planes_before_relaxing": "Ag, S at 0.6 Å, Ag at 1.2 Å, S at 2.1 Å", "on_the_relaxed_bare_face": "each element's outermost atom lies at a depth of 0.0 Å for S, 0.4 Å for Ag and 2.0 Å for Al", "hse06_gap_eV": 3.19, "r2scan_rvv10_gap_without_spin_orbit_coupling_eV": 2.51, "spin_orbit_coupling_included": true, "bare_ionisation_energy_eV": 6.63, "bare_electron_affinity_eV": 3.44}, "film": {"formula": "Cu2ZnSiTe4", "space_group": "I-42m", "lattice_lengths_A": [5.952, 5.952, 11.845], "face": "(001)", "cells_in_the_ending": 1, "outer_planes_before_relaxing": "Cu, Te₂ at 1.4 Å, ZnSi at 3.0 Å (the cut goes through a plane of Cu₂, and leaves it partly filled, with Cu)", "on_the_relaxed_bare_face": "each element's outermost atom lies at a depth of 0.0 Å for Cu, 0.3 Å for Te, 1.8 Å for Zn and 1.9 Å for Si", "note": "The lattice lengths are the unstrained crystal's, and the bare levels the strained film's.", "hse06_gap_eV": 0.88, "r2scan_rvv10_gap_without_spin_orbit_coupling_eV": 0.5, "spin_orbit_coupling_included": true, "bare_ionisation_energy_eV": 4.62, "bare_electron_affinity_eV": 3.74}, "fit": "2 cells of Cu₂ZnSiTe₄(001) on 2 of AgAlS₂(101), with [010] along [010], in 67.1 Å² and 128 atoms; the film is strained by −1.2% and −4.1% in the plane and +3.3% along its normal", "values": {"valence_offset_eV": 1.44, "conduction_offset_eV": -0.87, "work_of_separation_J_per_m2": 0.61, "shortest_distance_across_A": 2.23, "interface_dipole_eV": -0.58, "alignment": "straddling (type I), with the lower conduction edge in Cu₂ZnSiTe₄ and the higher valence edge in Cu₂ZnSiTe₄"}, "standard_errors": {}, "definitions": {"valence_offset_eV": "The film's valence edge less the substrate's.", "conduction_offset_eV": "The film's conduction edge less the substrate's.", "work_of_separation_J_per_m2": "The energy to part the interface into two relaxed slabs, with the film still strained.", "shortest_distance_across_A": "The shortest distance between an atom of the substrate and one of the film.", "interface_dipole_eV": "How far joining raises the film's levels against the substrate's, from where a common vacuum level puts them."}, "search": ["the learned potential PET-MAD, with D3's dispersion, relaxed 32 placings of 2 pairs of endings, and has a work of separation of 0.61 J/m² for this one", "AgAlS₂ ends, before relaxing and in one cell of its face, in Ag, S at 0.6 Å, Ag at 1.2 Å, S at 2.1 Å", "Cu₂ZnSiTe₄ ends, before relaxing and in one cell of its face, in Cu, Te₂ at 1.4 Å, ZnSi at 3.0 Å (the cut goes through a plane of Cu₂, and leaves it partly filled, with Cu)"], "other_endings": ["in the same DFT with AgAlS₂ ending in S, Al at 0.4 Å, S at 1.0 Å, Al at 1.7 Å, which ranks 0.20 J/m² behind: valence offset +1.81 eV, conduction offset −0.50 eV, dipole −0.55 eV and work of separation 0.41 J/m², with a bare ionisation energy of 6.98 eV for AgAlS₂ and Cu–S nearest across (its joined cell's furthest atom, of Cu, moved 0.66 Å; less sure, for a rearranged bare slab)"], "bonding": "shortest distance across 2.23 Å (Cu–S, the film's atom first); contacts within 1.17 times their covalent radii and 0.7 Å of both atoms' shortest: Cu–S 3.0 per nm² at 2.23 Å, Cu–Ag 4.5 per nm² at 2.68–2.85 Å, Te–Ag 6.0 per nm² at 2.92–3.05 Å", "structure": {"cell_A": [[5.708, 0.0, 0.0], [0.0, 11.756, 0.0], [0.0, 0.0, 56.0]], "symbols": "S Al S Al S Ag S Ag S Al S Al S Ag S Ag S Al S Al S Ag S Ag S Al S Al S Ag S Ag S Al S Al S Ag S Ag S Al S Al S Ag S Ag S Al S Al S Ag S Ag S Al S Al S Ag S Ag Cu Te Te Zn Si Te Te Cu Cu Te Te Zn Si Te Te Cu Cu Te Te Zn Si Te Te Cu Cu Te Te Zn Si Te Te Cu Cu Te Te Zn Si Te Te Cu Cu Te Te Zn Si Te Te Cu Cu Te Te Zn Si Te Te Cu Cu Te Te Zn Si Te Te Cu", "substrate_atoms": 64, "positions_from_the_learned_potential_A": [[4.21, 0.35, 6.51], [3.22, 1.97, 7.53], [4.09, 3.97, 7.32], [2.83, 5.67, 8.06], [1.32, 1.6, 8.59], [5.57, 3.59, 9.33], [1.69, 5.25, 9.99], [2.86, 1.19, 10.57], [4.28, 3.14, 11.46], [2.85, 4.83, 11.87], [1.18, 0.77, 12.49], [0.0, 2.58, 13.11], [1.43, 4.28, 13.52], [2.85, 0.34, 14.36], [4.53, 2.15, 14.99], [2.85, 3.97, 15.61], [1.43, 0.03, 16.45], [0.0, 1.72, 16.86], [1.18, 3.54, 17.48], [0.0, 5.35, 18.1], [4.28, 1.17, 18.51], [2.85, 3.11, 19.35], [4.53, 4.92, 19.98], [0.0, 0.84, 20.58], [1.42, 2.81, 21.38], [5.68, 4.45, 21.87], [4.11, 0.34, 22.46], [2.86, 2.15, 22.97], [4.29, 3.83, 23.57], [5.38, 0.07, 24.74], [1.76, 1.53, 24.77], [5.65, 3.13, 25.69], [1.36, 6.23, 6.51], [0.36, 7.85, 7.53], [1.23, 9.85, 7.32], [5.68, 11.55, 8.06], [4.17, 7.48, 8.59], [2.72, 9.46, 9.33], [4.54, 11.13, 9.99], [0.01, 7.07, 10.57], [1.43, 9.01, 11.46], [0.0, 10.71, 11.87], [4.03, 6.64, 12.49], [2.85, 8.46, 13.11], [4.28, 10.15, 13.52], [0.0, 6.21, 14.36], [1.68, 8.03, 14.99], [5.71, 9.85, 15.61], [4.28, 5.91, 16.45], [2.85, 7.6, 16.86], [4.03, 9.42, 17.48], [2.85, 11.23, 18.1], [1.43, 7.05, 18.51], [0.0, 8.99, 19.35], [1.68, 10.8, 19.98], [2.76, 6.66, 20.67], [4.22, 8.63, 21.39], [2.81, 10.34, 21.85], [1.09, 6.28, 22.59], [5.61, 8.15, 23.1], [1.27, 9.92, 23.45], [3.21, 6.11, 23.9], [4.48, 7.96, 25.0], [3.18, 10.08, 25.09], [0.25, 9.51, 49.49], [4.24, 7.9, 49.24], [1.98, 5.23, 49.24], [0.26, 6.57, 47.71], [3.11, 9.51, 47.63], [1.7, 8.08, 46.07], [4.53, 5.06, 46.07], [3.11, 6.57, 44.59], [0.26, 9.51, 44.59], [1.64, 5.14, 43.1], [4.58, 8.0, 43.1], [3.12, 9.51, 41.53], [0.26, 6.57, 41.53], [4.58, 5.14, 39.95], [1.65, 8.0, 39.95], [0.26, 9.51, 38.47], [3.11, 6.57, 38.47], [4.5, 8.08, 36.98], [1.72, 5.06, 36.98], [0.26, 6.57, 35.41], [3.12, 9.51, 35.41], [1.73, 8.08, 33.83], [4.5, 5.06, 33.83], [3.11, 6.57, 32.35], [0.26, 9.51, 32.35], [1.63, 5.18, 30.88], [4.57, 7.99, 30.78], [3.17, 3.7, 29.4], [0.3, 6.56, 29.21], [4.65, 5.0, 27.68], [1.47, 8.1, 27.6], [3.41, 6.88, 26.62], [0.25, 3.63, 49.49], [4.24, 2.02, 49.24], [1.98, 11.11, 49.24], [0.26, 0.69, 47.71], [3.11, 3.63, 47.63], [1.7, 2.2, 46.07], [4.53, 10.94, 46.07], [3.11, 0.69, 44.59], [0.26, 3.63, 44.59], [1.64, 11.02, 43.1], [4.58, 2.12, 43.1], [3.12, 3.63, 41.53], [0.26, 0.7, 41.53], [4.58, 11.02, 39.95], [1.65, 2.12, 39.95], [0.26, 3.63, 38.47], [3.11, 0.69, 38.47], [4.5, 2.2, 36.98], [1.72, 10.94, 36.98], [0.26, 0.7, 35.41], [3.12, 3.63, 35.41], [1.73, 2.2, 33.83], [4.5, 10.94, 33.83], [3.11, 0.69, 32.35], [0.26, 3.63, 32.35], [1.68, 10.97, 30.83], [4.57, 2.11, 30.92], [3.08, 9.46, 29.14], [0.24, 0.7, 29.35], [4.7, 11.01, 27.57], [1.64, 2.19, 27.97], [3.1, 0.73, 26.34]], "relaxed_positions_A": [[4.21, 0.35, 6.51], [3.22, 1.97, 7.53], [4.09, 3.97, 7.32], [2.83, 5.67, 8.06], [1.32, 1.6, 8.59], [5.57, 3.59, 9.33], [1.69, 5.25, 9.99], [2.86, 1.19, 10.57], [4.28, 3.14, 11.46], [2.85, 4.83, 11.87], [1.18, 0.77, 12.49], [0.0, 2.58, 13.11], [1.43, 4.28, 13.52], [2.85, 0.34, 14.36], [4.53, 2.15, 14.99], [2.85, 3.97, 15.61], [1.43, 0.03, 16.45], [0.0, 1.72, 16.86], [1.18, 3.54, 17.48], [0.0, 5.35, 18.1], [4.28, 1.17, 18.51], [2.85, 3.11, 19.35], [4.53, 4.92, 19.98], [0.01, 0.84, 20.57], [1.42, 2.8, 21.39], [5.68, 4.44, 21.87], [4.11, 0.33, 22.44], [2.86, 2.13, 22.98], [4.28, 3.83, 23.56], [5.34, 0.11, 24.75], [1.76, 1.52, 24.79], [5.68, 3.16, 25.65], [1.36, 6.23, 6.51], [0.36, 7.85, 7.53], [1.23, 9.85, 7.32], [5.68, 11.55, 8.06], [4.17, 7.48, 8.59], [2.72, 9.46, 9.33], [4.54, 11.13, 9.99], [0.01, 7.07, 10.57], [1.43, 9.01, 11.46], [0.0, 10.71, 11.87], [4.03, 6.64, 12.49], [2.85, 8.46, 13.11], [4.28, 10.15, 13.52], [0.0, 6.21, 14.36], [1.68, 8.03, 14.99], [5.71, 9.85, 15.61], [4.28, 5.91, 16.45], [2.85, 7.6, 16.86], [4.03, 9.42, 17.48], [2.85, 11.23, 18.1], [1.43, 7.05, 18.51], [0.0, 8.99, 19.35], [1.68, 10.8, 19.98], [2.74, 6.65, 20.69], [4.23, 8.61, 21.39], [2.82, 10.32, 21.85], [1.08, 6.27, 22.59], [5.61, 8.15, 23.12], [1.27, 9.92, 23.43], [3.17, 6.1, 23.95], [4.45, 7.97, 25.0], [3.15, 10.11, 25.13], [0.25, 9.51, 49.48], [4.23, 7.9, 49.23], [1.98, 5.24, 49.23], [0.25, 6.57, 47.7], [3.11, 9.51, 47.62], [1.69, 8.08, 46.07], [4.52, 5.06, 46.07], [3.11, 6.57, 44.58], [0.25, 9.51, 44.58], [1.64, 5.14, 43.09], [4.57, 8.0, 43.09], [3.11, 9.51, 41.52], [0.26, 6.58, 41.52], [4.58, 5.14, 39.95], [1.65, 8.0, 39.95], [0.25, 9.51, 38.46], [3.11, 6.57, 38.46], [4.49, 8.08, 36.97], [1.72, 5.06, 36.97], [0.26, 6.57, 35.4], [3.11, 9.51, 35.4], [1.72, 8.08, 33.83], [4.5, 5.06, 33.83], [3.11, 6.57, 32.34], [0.25, 9.51, 32.34], [1.63, 5.18, 30.88], [4.56, 8.0, 30.79], [3.18, 3.71, 29.4], [0.29, 6.57, 29.23], [4.67, 5.0, 27.68], [1.48, 8.09, 27.59], [3.42, 6.87, 26.65], [0.25, 3.63, 49.48], [4.23, 2.02, 49.23], [1.98, 11.11, 49.23], [0.25, 0.69, 47.7], [3.11, 3.63, 47.62], [1.69, 2.2, 46.07], [4.52, 10.94, 46.07], [3.11, 0.69, 44.58], [0.25, 3.63, 44.58], [1.64, 11.02, 43.09], [4.57, 2.12, 43.09], [3.11, 3.64, 41.52], [0.26, 0.7, 41.52], [4.58, 11.02, 39.95], [1.65, 2.13, 39.95], [0.25, 3.63, 38.46], [3.11, 0.69, 38.46], [4.49, 2.2, 36.97], [1.72, 10.94, 36.97], [0.26, 0.7, 35.4], [3.11, 3.64, 35.4], [1.72, 2.21, 33.83], [4.5, 10.94, 33.83], [3.11, 0.69, 32.34], [0.25, 3.63, 32.34], [1.67, 10.97, 30.84], [4.56, 2.12, 30.94], [3.09, 9.47, 29.14], [0.24, 0.7, 29.38], [4.75, 10.99, 27.57], [1.63, 2.19, 27.98], [3.1, 0.72, 26.39]], "largest_force_eV_per_A": 0.032}, "notes_on_the_results": {"known_limit": "Our DFT code often warns that a k-mesh, which is shifted off Γ, lacks the crystal's symmetry. For 107 bulk crystals with that warning, the HSE06 gaps were within 0.1 eV of VASP's. Its effect on the slabs is untested. ", "warnings": ["Cu₂ZnSiTe₄'s bare levels, and so the dipole, are those of its partly filled plane, and may be far from a real surface's. So may the line-up, where the crystals hardly bond.", "Alone, the slab of Cu₂ZnSiTe₄ has rearranged, moving an atom of Cu by 1.2 Å. Its bare levels are that slab's, and the work is measured against it."]}, "run_times": ["structure search with the learned potential PET-MAD and D3 (128 atoms): 392 s on 16 vCPUs (AMD EPYC).", "r²SCAN+rVV10 potentials and edges of a bulk crystal in our DFT code, 2 runs (8 atoms): 5 to 8 s each on 16 vCPUs (AMD EPYC).", "HSE06 band edges of a bulk crystal in our DFT code, 2 runs (8 atoms): 9 to 17 s each on 16 vCPUs (AMD EPYC).", "r²SCAN+rVV10 relaxation of a slab in our DFT code, 5 runs (64 to 128 atoms): 48 to 436 s each on 16 vCPUs (AMD EPYC, Intel Xeon).", "r²SCAN+rVV10 single point of a slab in our DFT code, 5 runs (64 to 128 atoms): 21 to 303 s each on 16 vCPUs (AMD EPYC, Intel Xeon)."]}